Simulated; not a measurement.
{"formula": "Sc4PdGe3", "space_group": "Pmm2", "property": "plasma frequency and Fermi velocity", "method": {"name": "r²SCAN", "program": "The DFT code and BoltzTraP2 26.3.1", "known_error": "In our tests on 28 metals, its plasma frequencies missed the measured ones by 13% in the median and were mostly too high, most of all in the magnets Fe and FeSn, at 1.7 and 2.6 times the measured."}, "notes": ["BoltzTraP2 interpolated the bands from 603 irreducible k-points. The sums over the Fermi surface are at 300 K, without spin–orbit coupling. The plasma frequency is Drude's, unscreened. All electrons are taken to have one mean free path λ, which isn't calculated. Correlations that make electrons heavier are left out."], "values": {"plasma_frequency_eV": 3.01, "rms_fermi_velocity_1e5_m_per_s": 3.41, "resistivity_times_mean_free_path_1e-16_ohm_m2": 20.3, "lowest_plasma_frequency_eV": 1.97, "highest_plasma_frequency_eV": 3.74, "resistivity_times_mean_free_path_along_best_axis_1e-16_ohm_m2": 15.5, "resistivity_times_mean_free_path_along_worst_axis_1e-16_ohm_m2": 42.8}, "structure": {"cell": {"a": 3.898, "b": 3.868, "c": 10.189}, "sites": [["Sc", "1a", 0, 0, 0], ["Sc", "1b", 0, 0.5, 0.2778], ["Sc", "1c", 0.5, 0, 0.5029], ["Sc", "1d", 0.5, 0.5, 0.7772], ["Pd", "1a", 0, 0, 0.7263], ["Ge", "1b", 0, 0.5, 0.5506], ["Ge", "1c", 0.5, 0, 0.2292], ["Ge", "1d", 0.5, 0.5, 0.0546]], "relaxed_in": "r²SCAN", "starting_structure": "a guess, made by putting other elements into a known structure and scaling its cell"}, "ground_state": {"method": "r²SCAN", "program": "dft", "energy_above_hull_meV_per_atom": 71, "magnetic_order": "none"}, "notes_on_the_results": {"notes": ["The plasma frequency is 3.74 eV along b, 3.05 along a and 1.97 along c, with a root mean square of 3.01. On their own k-mesh, these sums have 0.57 states per eV and atom at the Fermi level.", "The resistivity times λ is 15.5 × 10⁻¹⁶ Ω m² along b, 16.7 along a and 42.8 along c, with a harmonic mean of 20.3."]}, "run_times": {"this_property": ["r²SCAN single point with band energies (8 atoms, 288 k-points, bands at 100 k-points): 26 s on 4 vCPUs (AMD EPYC).", "r²SCAN single point with band energies, 4 runs (8 atoms, 288 k-points): from 12 s (bands at 245 k-points) to 23 s (bands at 320 k-points) on 16 vCPUs (AMD EPYC), summing to 74 s.", "BoltzTraP2, band interpolation and Boltzmann transport, 3 runs (8 atoms): from 3 s (6 bands, 100 irreducible k-points) to 4 s (7 bands, 603 irreducible k-points) on 4 vCPUs (AMD EPYC), summing to 10 s.", "Together these used 22 vCPU-minutes."]}}